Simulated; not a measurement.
{"material": "R-3m GeSb₂Te₄(0001) on R-3m Sb₂Te₂Se(0001)", "family": "junctions of semiconductors and insulators", "design": {"substrate": "Sb2Te2Se", "film": "GeSb2Te4", "fit": 1}, "method": "One abrupt interface between two stoichiometric slabs in vacuum, at 0 K, with the film strained to the substrate. Indices are on the axes of each space group's standard setting. Each crystal was relaxed beforehand in r²SCAN+rVV10 in VASP. The learned potential PET-MAD ranked its faces and endings, and with D3 chose the arrangement, and but for magnetic metals and some other magnets set the film's thinning and inner displacements and each slab's far face, which DFT holds as they are. r²SCAN+rVV10 in our DFT code (PAW, 480 eV, dipole correction) relaxed up to 6 Å on each side of the interface, and the same atoms of each slab alone, for up to three pairs of endings. The values are those of the pair with the highest work of separation less the cost of its two cuts, which is the potential's less what the bare slabs gain in DFT. Band edges are those of the unstrained bulk crystals in HSE06, plus any spin–orbit shift, lined up by the atoms' potentials in each slab's middle, and followed to the interface along any field there. The spin–orbit shifts of Sb₂Te₂Se and GeSb₂Te₄ are HSE06's own, on that build. They're how far the whole zone's edges move, against the mean potential, when the coupling is turned on.", "check_against_measurements": {"summary": "The valence offsets were compared with published measurements on 103 pairs, whatever face was measured, and the conduction offsets on 40, many of them derived from measured gaps. They were 0.91 and 0.93 eV off (root mean square). Half of the valence offsets were within 0.38 eV, but 19 missed by over 1 eV, and the worst by 3.9 eV. Sorted afterwards, those with a face that is said to be made neutral by a partly filled plane, or with a warning of a field, did no better than predicting no change, and those with a gap of over 6 eV were about 1.2 eV off. The work and the dipole are unchecked. About a fifth of the library was added after this comparison: most of its magnets, ordered alloys and semimetals, every crystal of over 24 atoms, and those with Pr, Nd or a noble gas.", "properties": {"valence offset": {"bar": "missed, with a mean error in a change of 0.92 eV, against a bar of 0.35 and 1.76 for predicting no change", "least_change_taken_as_resolved": "0.95 eV"}, "conduction offset": {"bar": "missed, with a mean error in a change of 0.70 eV, against a bar of 0.35 and 1.42 for predicting no change", "least_change_taken_as_resolved": "0.95 eV"}}}, "known_limit": "Our DFT code often warns that a k-mesh, which is shifted off Γ, lacks the crystal's symmetry. For 107 bulk crystals with that warning, the HSE06 gaps were within 0.1 eV of VASP's. Its effect on the slabs is untested.", "warnings": ["GeSb₂Te₄ is a small ordered cell, which stands for a crystal whose mixed atoms are usually disordered. Its gap and band edges may differ from a random one's by a few tenths of an eV.", "Nothing tests how far the two crystals would react in time, or whether this interface could be grown. Other faces, endings or oxygen contents can give very different values."], "caution": "Some of these results are doubtful; see the notes after them.", "substrate": {"formula": "Sb2Te2Se", "space_group": "R-3m", "lattice_lengths_A": [4.199, 4.199, 30.421], "face": "(0001)", "cells_in_the_ending": 1, "outer_planes_before_relaxing": "Te, Sb at 1.7 Å", "on_the_relaxed_bare_face": "each element's outermost atom lies at a depth of 0.0 Å for Te, 1.7 Å for Sb and 3.5 Å for Se", "hse06_gap_eV": null, "r2scan_rvv10_gap_without_spin_orbit_coupling_eV": 0.17, "spin_orbit_coupling_included": true, "bare_ionisation_energy_eV": null, "bare_electron_affinity_eV": null}, "film": {"formula": "GeSb2Te4", "space_group": "R-3m", "lattice_lengths_A": [4.26, 4.26, 41.25], "face": "(0001)", "cells_in_the_ending": 1, "outer_planes_before_relaxing": "Te, Sb at 1.7 Å", "on_the_relaxed_bare_face": "each element's outermost atom lies at a depth of 0.0 Å for Te, 1.7 Å for Sb and 5.4 Å for Ge", "note": "The lattice lengths are the unstrained crystal's, and the bare levels the strained film's.", "hse06_gap_eV": 0.12, "r2scan_rvv10_gap_without_spin_orbit_coupling_eV": 0.31, "spin_orbit_coupling_included": true, "bare_ionisation_energy_eV": 4.51, "bare_electron_affinity_eV": 4.39}, "fit": "1 cell of GeSb₂Te₄(0001) on 1 of Sb₂Te₂Se(0001), with [11-20] along [1-210], in 15.3 Å² and 29 atoms; the film is strained by −1.4% and −1.4% in the plane and +1.6% along its normal", "values": {"valence_offset_eV": null, "conduction_offset_eV": null, "work_of_separation_J_per_m2": 0.33, "shortest_distance_across_A": 3.93, "interface_dipole_eV": -0.0, "alignment": null}, "standard_errors": {}, "definitions": {"valence_offset_eV": "The film's valence edge less the substrate's.", "conduction_offset_eV": "The film's conduction edge less the substrate's.", "work_of_separation_J_per_m2": "The energy to part the interface into two relaxed slabs, with the film still strained.", "shortest_distance_across_A": "The shortest distance between an atom of the substrate and one of the film.", "interface_dipole_eV": "How far joining raises the film's levels against the substrate's, from where a common vacuum level puts them."}, "search": ["the learned potential PET-MAD, with D3's dispersion, relaxed 32 placings, and has a work of separation of 0.33 J/m² for this one", "Sb₂Te₂Se ends, before relaxing and in one cell of its face, in Te, Sb at 1.7 Å", "GeSb₂Te₄ ends, before relaxing and in one cell of its face, in Te, Sb at 1.7 Å"], "other_endings": [], "bonding": "shortest distance across 3.93 Å (Te–Te, the film's atom first); contacts within 1.17 times their covalent radii and 0.7 Å of both atoms' shortest: none", "structure": {"cell_A": [[4.199, 0.0, 0.0], [-2.1, 3.637, 0.0], [0.0, 0.0, 69.12]], "symbols": "Te Sb Se Sb Te Te Sb Se Sb Te Te Sb Se Sb Te Te Sb Te Ge Te Sb Te Te Sb Te Ge Te Sb Te", "substrate_atoms": 15, "positions_from_the_learned_potential_A": [[-2.09, 3.64, 6.89], [2.1, 1.21, 8.62], [0.01, 2.43, 10.41], [2.1, 3.64, 12.21], [2.1, 1.21, 13.94], [-0.0, 2.42, 17.05], [0.0, 0.0, 18.78], [2.1, 1.21, 20.57], [-0.0, 2.42, 22.35], [0.0, 0.0, 24.08], [2.1, 1.21, 27.19], [0.0, 2.42, 28.92], [4.2, 0.0, 30.72], [2.09, 1.21, 32.52], [0.0, 2.42, 34.24], [2.11, 1.21, 62.23], [-2.08, 3.63, 60.5], [0.01, 2.42, 58.46], [2.11, 1.2, 56.78], [-2.09, 3.63, 55.07], [0.01, 2.42, 53.04], [2.11, 1.21, 51.31], [-2.09, 3.63, 48.3], [0.01, 2.42, 46.57], [2.11, 1.21, 44.53], [-2.09, 3.63, 42.82], [0.01, 2.42, 41.14], [2.11, 1.21, 39.1], [-2.09, 3.63, 37.38]], "relaxed_positions_A": [[-2.09, 3.64, 6.89], [2.1, 1.21, 8.62], [0.01, 2.43, 10.41], [2.1, 3.64, 12.21], [2.1, 1.21, 13.94], [0.0, 2.42, 17.05], [0.0, 0.0, 18.78], [2.1, 1.21, 20.57], [0.0, 2.42, 22.35], [0.0, 0.0, 24.08], [2.1, 1.21, 27.19], [0.0, 2.42, 28.92], [4.2, 0.0, 30.72], [2.09, 1.22, 32.51], [-0.01, 2.43, 34.24], [2.11, 1.21, 62.22], [-2.08, 3.63, 60.5], [0.01, 2.42, 58.46], [2.11, 1.21, 56.78], [-2.09, 3.63, 55.07], [0.01, 2.42, 53.03], [2.11, 1.21, 51.3], [-2.09, 3.63, 48.29], [0.01, 2.42, 46.56], [2.11, 1.21, 44.53], [-2.09, 3.63, 42.82], [0.01, 2.42, 41.12], [2.11, 1.21, 39.09], [-2.09, 3.63, 37.36]], "largest_force_eV_per_A": 0.008}, "notes_on_the_results": {"warnings": ["Over the whole zone, and with spin–orbit coupling, HSE06 leaves Sb₂Te₂Se next to no gap, so it has no band edges to line up.", "Spin–orbit coupling may close or invert GeSb₂Te₄'s gap, so its edges may be out by a few tenths of an eV.", "The comparison with measurements had no search of the whole zone, and took every spin–orbit shift from r²SCAN, so it doesn't test how the edges of GeSb₂Te₄ are found here."], "why_null": "Values of hse06_gap_eV, bare_ionisation_energy_eV, bare_electron_affinity_eV, valence_offset_eV, conduction_offset_eV and alignment that aren't known to be sound are left out."}, "run_times": ["structure search with the learned potential PET-MAD and D3 (29 atoms): 82 s on 16 vCPUs (AMD EPYC).", "r²SCAN+rVV10 potentials and edges of a bulk crystal in our DFT code, 2 runs (5 to 7 atoms): 9 to 18 s each on 16 vCPUs (AMD EPYC, Intel Xeon).", "HSE06 band edges of a bulk crystal in our DFT code, 2 runs (5 to 7 atoms): 10 to 31 s each on 16 vCPUs (AMD EPYC).", "r²SCAN+rVV10 relaxation of a slab in our DFT code, 3 runs (14 to 29 atoms): 16 to 95 s each on 16 vCPUs (AMD EPYC, Intel Xeon).", "r²SCAN+rVV10 single point of a slab in our DFT code, 3 runs (14 to 29 atoms): 10 to 27 s each on 16 vCPUs (AMD EPYC, Intel Xeon).", "HSE06 band edges of Sb₂Te₂Se, at listed points and over the zone, in our DFT code (5 atoms): 17 s on 16 vCPUs (AMD EPYC).", "HSE06 band edges of Sb₂Te₂Se over the zone, without and with spin–orbit coupling, each started from r²SCAN, in our DFT code (5 atoms): 66 s on 16 vCPUs (Intel Xeon).", "HSE06 band edges of GeSb₂Te₄, at listed points and over the zone, in our DFT code (7 atoms): 35 s on 16 vCPUs (Intel Xeon).", "HSE06 band edges of GeSb₂Te₄ over the zone, without and with spin–orbit coupling, each started from r²SCAN, in our DFT code (7 atoms): 131 s on 16 vCPUs (Intel Xeon)."]}